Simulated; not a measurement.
{"series": "Ordered monolayers: R = 12,12,12-trifluorododecyl; α-cristobalite SiO₂(101) with 4.9 single silanols per nm²; 2.45 molecules per nm²", "what_changes": "the head", "about": "These values are gathered from the members' own records, and the series may have further members that aren't given here. A pair of members is compared in the methods that have both. The methods disagree on it if two put it in opposite orders, each by more than any stated margin, and it's otherwise too close to tell if one is within that margin. Signs are counted likewise. A percentage is null where the mean size is within the margin. Agreement between methods doesn't show that they're right.", "quantities": [{"quantity": "the energy of the equation, per molecule, in eV", "methods_and_checks": ["Plane-wave PAW DFT in VASP 6.6.1, at 0 K with no vibrations. rev-vdW-DF2 relaxed the structures, and r²SCAN+rVV10, optB88-vdW and BEEF-vdW are single points on those. These calculations missed our marks against measured monolayers, as their changes of work function are off by 69 to 87%, mostly too negative, and their energies are unchecked. A second, harder search of 55 random layers found a packing over 0.1 eV lower for 3 of them, by up to 0.3 eV (16%). It moved their changes of work function, which depend strongly on the packing, by about 0.14 eV (12%) on average, and by up to 1.6 eV."], "members": [{"member": "O–H* + R–Si(OH)₃ → O–Si(OH)₂R* + H₂O", "rev-vdW-DF2": -1.63, "r²SCAN+rVV10": -1.64, "optB88-vdW": -2.13, "BEEF-vdW": -1.51}, {"member": "O–H* + R–SiMe₂(NMe₂) → O–SiMe₂R* + HNMe₂", "rev-vdW-DF2": -1.66, "r²SCAN+rVV10": -1.72, "optB88-vdW": -2.21, "BEEF-vdW": -1.68}], "agreement": {"margin": 0.1, "all methods": {"on_each_member's_sign": {"agree": 2, "disagree": 0}, "on_each_pair's_order": {"agree": 0, "disagree": 0, "too_close_to_tell": 1}}, "r²SCAN+rVV10 against rev-vdW-DF2": {"on_each_member's_sign": {"agree": 2, "disagree": 0}, "on_each_pair's_order": {"agree": 0, "disagree": 0, "too_close_to_tell": 1}, "mean_difference": -0.035, "mean_absolute_difference_as_percent_of_the_mean_size": 2.1, "mean_absolute_difference_in_changes_between_members_as_percent_of_their_mean_size": null}, "optB88-vdW against rev-vdW-DF2": {"on_each_member's_sign": {"agree": 2, "disagree": 0}, "on_each_pair's_order": {"agree": 0, "disagree": 0, "too_close_to_tell": 1}, "mean_difference": -0.525, "mean_absolute_difference_as_percent_of_the_mean_size": 31.9, "mean_absolute_difference_in_changes_between_members_as_percent_of_their_mean_size": null}, "BEEF-vdW against rev-vdW-DF2": {"on_each_member's_sign": {"agree": 2, "disagree": 0}, "on_each_pair's_order": {"agree": 0, "disagree": 0, "too_close_to_tell": 1}, "mean_difference": 0.05, "mean_absolute_difference_as_percent_of_the_mean_size": 4.3, "mean_absolute_difference_in_changes_between_members_as_percent_of_their_mean_size": null}}}, {"quantity": "the change of work function, in eV", "methods_and_checks": ["Plane-wave PAW DFT in VASP 6.6.1, at 0 K with no vibrations. rev-vdW-DF2 relaxed the structures, and r²SCAN+rVV10, optB88-vdW and BEEF-vdW are single points on those. These calculations missed our marks against measured monolayers, as their changes of work function are off by 69 to 87%, mostly too negative, and their energies are unchecked. A second, harder search of 55 random layers found a packing over 0.1 eV lower for 3 of them, by up to 0.3 eV (16%). It moved their changes of work function, which depend strongly on the packing, by about 0.14 eV (12%) on average, and by up to 1.6 eV."], "members": [{"member": "O–H* + R–Si(OH)₃ → O–Si(OH)₂R* + H₂O", "rev-vdW-DF2": 0.36, "r²SCAN+rVV10": 0.39, "optB88-vdW": 0.36, "BEEF-vdW": 0.36}, {"member": "O–H* + R–SiMe₂(NMe₂) → O–SiMe₂R* + HNMe₂", "rev-vdW-DF2": -0.47, "r²SCAN+rVV10": -0.45, "optB88-vdW": -0.47, "BEEF-vdW": -0.46}], "agreement": {"margin": 0.3, "all methods": {"on_each_member's_sign": {"agree": 2, "disagree": 0}, "on_each_pair's_order": {"agree": 1, "disagree": 0}}, "r²SCAN+rVV10 against rev-vdW-DF2": {"on_each_member's_sign": {"agree": 2, "disagree": 0}, "on_each_pair's_order": {"agree": 1, "disagree": 0}, "mean_difference": 0.025, "mean_absolute_difference_as_percent_of_the_mean_size": 6.0, "mean_absolute_difference_in_changes_between_members_as_percent_of_their_mean_size": 1.2}, "optB88-vdW against rev-vdW-DF2": {"on_each_member's_sign": {"agree": 2, "disagree": 0}, "on_each_pair's_order": {"agree": 1, "disagree": 0}, "mean_difference": 0.0, "mean_absolute_difference_as_percent_of_the_mean_size": 0.0, "mean_absolute_difference_in_changes_between_members_as_percent_of_their_mean_size": 0.0}, "BEEF-vdW against rev-vdW-DF2": {"on_each_member's_sign": {"agree": 2, "disagree": 0}, "on_each_pair's_order": {"agree": 1, "disagree": 0}, "mean_difference": 0.005, "mean_absolute_difference_as_percent_of_the_mean_size": 1.2, "mean_absolute_difference_in_changes_between_members_as_percent_of_their_mean_size": 1.2}}}]}